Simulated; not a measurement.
{"formula": "NaSbO2F2", "space_group": "P2_1/c", "property": "Bader charges", "method": {"name": "r²SCAN, with Bader's analysis of the density", "program": "our DFT code", "known_error": "In our tests on over 100 crystals, our DFT code's and VASP's mean charges of an element differed by 0.01 e in the median, and by about 0.3 e at most, in perchlorates, where our DFT code's match a calculation with all the electrons."}, "notes": ["A Bader charge is not an oxidation state: in a salt it's usually smaller, and in an alloy it also counts how the atoms share the space.", "Our own script averages the atoms' charges, and gives any maximum of the density on a bond between two like atoms of a non-metal or metalloid to those atoms.", "The values leave out spin–orbit coupling.", "The remaining notes are on the crystal's structure and ground state.", "The gap in r²SCAN is typically 20 to 30% too narrow, by our tests."], "values": {"mean_charges_e": {"Na": 0.91, "Sb": 3.21, "O": -1.28, "F": -0.78}, "mean_basin_volumes_Å3": {"Na": 8.1, "Sb": 8.7, "O": 14.5, "F": 15.0}}, "structure": {"cell": {"a": 7.775, "b": 5.433, "c": 7.288, "beta": 100.28}, "sites": [["Na", "4e", 0.1558, 0.2256, 0.3777], ["Sb", "4e", 0.348, 0.7345, 0.203], ["O", "4e", 0.3237, 0.6308, 0.9449], ["O", "4e", 0.438, 0.083, 0.8009], ["F", "4e", 0.1184, 0.5677, 0.1909], ["F", "4e", 0.1966, 0.0172, 0.1146]], "relaxed_in": "r²SCAN", "starting_structure": "a guess, made by putting other elements into another crystal's structure, and relaxing or resizing it with learned potentials"}, "ground_state": {"method": "r²SCAN", "program": "our DFT code", "energy_above_hull_meV_per_atom": 0, "magnetic_order": "none"}, "run_times": {"this_property": ["Our DFT code, r²SCAN single point with Bader charges (24 atoms, 120 k-points): 9 s on 16 vCPUs (AMD EPYC)."]}}